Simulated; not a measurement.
{"film": "amorphous In–Ga oxide (In:Ga = 2:1)", "defect": "one H in an oxygen vacancy", "series": "Single H atoms in oxygen vacancies in amorphous In–Ga oxide (In:Ga = 2:1), from site to site", "method": "Plane-wave PAW DFT in our DFT code, at the one k-point (¼, ¼, ¼) and at the film's own fixed lattice. r²SCAN found the structures, with the middle of a smooth cutoff at 330 eV in the searches and then at 540 eV. HSE06, DD-PBE0 and HISS are single points at those structures, at 510 eV. DD-PBE0 has 1/ε∞ = 0.259 of exact exchange, by the film's calculated ε∞, and HISS is a double range-separated hybrid. An even number of electrons was relaxed without spin, and then tested for a lower magnetic state in r²SCAN, but in the hybrids only at saddles with a narrow gap. \"HSE06, relaxed\" is no single point, but has each structure converged again in HSE06. At each charge DFT relaxed starting structures about the site, and for a full shell that stayed there a learned potential proposed more. The lowest form at the site was taken, which needn't be the lowest in the cell. Where hops were searched, it then settled, step by step, into any lower minimum that it reaches with its electrons kept, either over less than 0.2 eV or, if that minimum is no hop away, by a way no higher than its lowest hop. Values are for the settled form unless they say otherwise. Only forms with the H on metal were searched, and a hydroxyl beside trapped electrons may lie lower. Further electrons count as the defect's if a metal within 4.2 Å of the H has a good share of them, so their trap may be a new bond beside it. Some starts at −1 moved metals or an O by 1 to 3 Å to make room for one, and how fast such a form arises is unknown. The learned potential followed up only the first round of those starts, and only where that gave a new or lower form. A hop moves an O or H by over 1.5 Å to another site, or changes what an H is bonded to. It keeps any trapped electrons at every minimum and saddle on its way, and in r²SCAN has a barrier back of at least 0.15 eV. Its barrier is r²SCAN's highest saddle over the start, with no zero-point energy or correction for images. Where it has several, those within 0.1 eV of that one were tested too, and some lower ones, as where its prefactor is large. Its rate adds the waiting time over any of them that lengthens the wait by a quarter or more in some method. An untested one may still be the slowest. A rate is along that one way, and counts no time in any minimum but the start. A hop's end may fall further. A single hop may be undone, so these aren't the activation energies of diffusion. Climbing-image nudged elastic bands (NEBs) ran towards the likeliest neighbouring minima. A saddle was sought at each hump, and any that converged was relaxed down both sides, until saddles, or NEBs with no hump, joined the two ends, or a few rounds had run. The lowest hops found are given, with each sort of end in turn. Rates are from harmonic transition-state theory with quantum modes and no thermal expansion, times Skodje and Truhlar's tunnelling factor for a parabolic barrier. A prefactor is one saddle's rate divided by exp(−barrier/kT), so it includes the zero-point energy, which the barrier leaves out. Every method's rate has r²SCAN's prefactor, in which any other mode within 15 cm⁻¹ of zero counts as 15. The modes are the whole cell's, at the lower cutoff. Structures and charges are r²SCAN's. In, Ga and Zn count as bonded to O within 2.65, 2.35 and 2.5 Å, and to H within 2.45, 2.2 and 2.25. A bond to O is broken or made if it passes that by 0.15 Å on both sides. Coordinates are in Å from the O, the vacant site, the H or the middle of two H.", "film's_making": "The film is modelled by 8 cubic, periodic and stoichiometric cells of 180 atoms, with no surface and no hydrogen of their own. A learned potential cooled each from a melt, at 10 K/ps from 1,900 to 700 K, at no pressure. r²SCAN relaxed the cells to zero pressure, though a cube keeps a shear stress of about 1 GPa, and aged them: it put a vacancy (neutral, and +2) or a proton at each O, or a hydride beside each metal atom, relaxed, undid that and relaxed again, and kept any form that was over 0.04 eV lower with no O–O or metal–metal bond. A wider search can still find lower ones. A sputtered or ALD film isn't made so, and its structure may differ.", "known_errors": "At 34 sites r²SCAN's search was repeated with twice the effort and another seed. Of their 50 lowest barriers, 37 stayed within 0.05 eV. The rest moved by a median of 24%, and three several-fold, mostly as the defect began in another form. At the full cutoff and with opposite finite differences, 12 hops' r²SCAN prefactors moved by 0.08 of a decade (root mean square; 20%), but the harmonic approximation itself wasn't tested. Converged again in cells eight times as large, in r²SCAN at the lower cutoff, 61 barriers moved by 0.10 eV (root mean square; 12% of their mean), and most where the defect rearranges the film widely. Nine more had saddles whose filled level lay over r²SCAN's conduction edge or within 0.3 eV of it, and at least four of those ionised. Even with their electrons kept at the defect, the nine fell by 25% on average (17% in HSE06 at those structures), and two by over 75%. At the same structures, 31 r²SCAN barriers differed in VASP by 0.05 eV (root mean square; 6%). Against the RPA at the same structures, 36 barriers of defects with H were on average 12% lower in r²SCAN, and 7 to 8% in HSE06 and DD-PBE0, while HISS's scattered by 12%. For 24 of bare vacancies, the root mean square difference was 5% in HSE06 and DD-PBE0, 10% in r²SCAN and 14% in HISS.", "lab_check": "We found no measured barrier or rate that is known to be this defect's, so these values are unchecked. Models of films' anneals and transistors' drift that were built on like calculations have missed their tests against measurements.", "cell": {"atoms": "In48 Ga24 O108", "side_Å": 13.15, "film's_density_g/cm³": 6.44}, "site": "cell 2, site 149 (In4), an O that was chosen at random, apart from its cell's others", "charges": [{"charge": "+1", "start": {"vacant_O_site_in_the_perfect_film": {"its_metals_(and_how_many_O_each_has)": "In at 2.08 Å (6 O), In at 2.14 Å (6 O), In at 2.15 Å (6 O), In at 2.40 Å (7 O)", "Bader_charge_e": -1.29, "electron's_potential_energy_over_the_mean_at_O_eV": 0.27}, "hydrogen_is": "H on metal", "hydrogen": [{"nearest_O_Å": 2.755, "its_metals": "In at 1.89 Å (5 O), In at 2.12 Å (5 O), In at 2.44 Å (5 O)", "Bader_charge_e": -0.5}]}, "search": "36 relaxations at neighbouring places, 20 NEBs and 26 saddles", "ionising": "It can give electrons to the conduction band, as it becomes a hydroxyl. In r²SCAN the lowest such way found has its top 1.49 eV over the start. That is only an upper bound, and has no rate, since the band lies well over its true edge at this k-point. That way is lower than any hop that was found at this charge, so in r²SCAN it would probably ionise first.", "hops": [{"hop": "from H on metal to a hydroxyl", "saddles_on_the_way": 1, "H_moves_Å": [3.37], "film's_change": {"furthest_move": "In by 0.57 Å", "move_over_0.5_Å": "1 In", "bonds_broken": "1 In–O", "bonds_made": "1 In–O"}, "saddle": {"its_unstable_mode_moves_most": "H", "hydrogen": [{"nearest_O_Å": 1.484, "its_metals": "In at 1.89 Å (4 O), In at 1.94 Å (5 O)", "Bader_charge_e": -0.14}], "atoms_within_3.5_Å_of_the_moving_H_xyz": "H 0.00 0.00 0.00; O 0.01 1.44 -0.37; In 1.51 -0.56 1.00; In -1.39 -1.08 -0.82; O 0.77 0.71 2.56; In -0.49 2.37 1.57; O -2.09 0.61 -1.94; O 2.36 -1.58 -0.82; O -2.90 -0.53 0.48; O -0.03 -2.53 -1.69; In 1.80 2.47 -0.91; O 3.02 0.98 0.39; In -1.28 2.63 -1.64", "imaginary_wavenumber_cm⁻¹": 1144}, "end": {"hydrogen_is": "a hydroxyl", "hydrogen": [{"nearest_O_Å": 0.998, "next_O_Å": 1.61, "between_those_O_Å": 2.58, "nearest_O's_metals": "In at 2.16 Å (6 O), In at 2.38 Å (7 O), In at 2.42 Å (5 O)", "Bader_charge_e": 0.6}], "trapped_electrons": {"of_the_highest_filled_level": "In with 5 O has 19% (and gains 0.59 e), In with 5 O has 13% (and gains 0.40 e)", "closest_of_those_metals": "In–In at 3.04 Å, against 3.24 in the perfect film"}}, "end_over_the_start_eV": {"r²SCAN": 0.39, "HSE06": 0.3, "DD-PBE0": 0.32, "HISS": 0.51, "HSE06, relaxed": 0.27}, "barrier_eV": {"r²SCAN": 1.58, "HSE06": 1.49, "DD-PBE0": 1.5, "HISS": 1.53, "HSE06, relaxed": 1.48}, "barrier's_range_across_methods": {"eV": 0.1, "percent_of_their_mean": 7}, "zero-point_change_eV": 0.01, "rates": {"100 °C": {"prefactor_THz": 30.0, "log10_of_the_rate_per_second": {"r²SCAN": -7.9, "HSE06": -6.6, "DD-PBE0": -6.8, "HISS": -7.3, "HSE06, relaxed": -6.5}, "range_in_decades": 1.3, "H's_rate_over_D's": 2.6}, "250 °C": {"prefactor_THz": 19.0, "log10_of_the_rate_per_second": {"r²SCAN": -1.9, "HSE06": -1.0, "DD-PBE0": -1.2, "HISS": -1.5, "HSE06, relaxed": -1.0}, "range_in_decades": 1.0, "H's_rate_over_D's": 1.8}, "400 °C": {"prefactor_THz": 17.0, "log10_of_the_rate_per_second": {"r²SCAN": 1.4, "HSE06": 2.1, "DD-PBE0": 2.0, "HISS": 1.7, "HSE06, relaxed": 2.2}, "range_in_decades": 0.7, "H's_rate_over_D's": 1.6}}}, {"hop": "from H on metal to a hydroxyl", "saddles_on_the_way": 1, "H_moves_Å": [2.24], "film's_change": {"furthest_move": "In by 0.86 Å", "move_over_0.5_Å": "1 In and 2 O", "bonds_broken": "3 In–O", "bonds_made": "2 In–O"}, "saddle": {"its_unstable_mode_moves_most": "H", "hydrogen": [{"nearest_O_Å": 1.554, "its_metals": "In at 1.81 Å (4 O)", "Bader_charge_e": -0.05}], "atoms_within_3.5_Å_of_the_moving_H_xyz": "H 0.00 0.00 0.00; O 1.13 -0.33 -1.02; In 0.21 0.93 1.54; O -1.29 -1.02 -1.79; O 1.81 -0.75 1.72; In -2.43 0.62 -1.06; Ga 0.41 -0.65 -2.78; O 1.73 2.31 0.36; O -1.38 2.53 -0.53; In 2.56 -1.61 -0.04; In -1.12 -2.81 -0.45; In 2.57 1.26 -1.43; O -0.68 -2.78 1.61; O 1.12 -3.24 -0.39", "imaginary_wavenumber_cm⁻¹": 1057}, "end": {"hydrogen_is": "a hydroxyl", "hydrogen": [{"nearest_O_Å": 0.978, "next_O_Å": 2.33, "between_those_O_Å": 2.59, "nearest_O's_metals": "Ga at 2.00 Å (5 O), In at 2.23 Å (6 O), In at 2.24 Å (6 O)", "Bader_charge_e": 0.53}], "trapped_electrons": {"of_the_highest_filled_level": "In with 4 O has 28% (and gains 0.95 e)"}}, "end_over_the_start_eV": {"r²SCAN": 0.6, "HSE06": 0.45, "DD-PBE0": 0.46, "HISS": 0.54, "HSE06, relaxed": 0.45}, "barrier_eV": {"r²SCAN": 1.6, "HSE06": 1.57, "DD-PBE0": 1.58, "HISS": 1.67, "HSE06, relaxed": 1.57}, "barrier's_range_across_methods": {"eV": 0.1, "percent_of_their_mean": 6}, "zero-point_change_eV": -0.01, "rates": {"100 °C": {"prefactor_THz": 15.0, "log10_of_the_rate_per_second": {"r²SCAN": -8.5, "HSE06": -8.0, "DD-PBE0": -8.2, "HISS": -9.4, "HSE06, relaxed": -8.0}, "range_in_decades": 1.3, "H's_rate_over_D's": 2.3}, "250 °C": {"prefactor_THz": 9.6, "log10_of_the_rate_per_second": {"r²SCAN": -2.5, "HSE06": -2.1, "DD-PBE0": -2.2, "HISS": -3.1, "HSE06, relaxed": -2.1}, "range_in_decades": 1.0, "H's_rate_over_D's": 1.7}, "400 °C": {"prefactor_THz": 8.3, "log10_of_the_rate_per_second": {"r²SCAN": 0.9, "HSE06": 1.2, "DD-PBE0": 1.1, "HISS": 0.4, "HSE06, relaxed": 1.2}, "range_in_decades": 0.7, "H's_rate_over_D's": 1.6}}}, {"hop": "H moves among the metals", "saddles_on_the_way": 1, "H_moves_Å": [3.13], "film's_change": {"furthest_move": "O by 2.73 Å", "move_over_0.5_Å": "2 O and 1 In", "bonds_broken": "3 In–O", "bonds_made": "3 In–O"}, "saddle": {"its_unstable_mode_moves_most": "H", "hydrogen": [{"nearest_O_Å": 2.147, "its_metals": "In at 1.87 Å (4 O), In at 2.36 Å (5 O), In at 2.37 Å (6 O)", "Bader_charge_e": -0.46}], "atoms_within_3.5_Å_of_the_moving_H_xyz": "H 0.00 0.00 0.00; In 0.82 -0.92 1.41; O -0.73 1.97 -0.46; In 0.83 1.38 -1.72; In -1.41 -1.56 -1.10; O 0.42 -2.33 -0.13; In -1.69 1.29 1.26; O -0.10 0.63 2.53; O -0.57 -0.12 -2.58; O -2.86 -0.25 0.10; O 2.78 -0.85 0.61; O 2.12 -0.30 -2.39; In 2.40 -2.09 -1.09", "imaginary_wavenumber_cm⁻¹": 367}, "end": {"hydrogen_is": "H on metal", "hydrogen": [{"nearest_O_Å": 2.854, "its_metals": "In at 1.87 Å (5 O), In at 2.03 Å (5 O)", "Bader_charge_e": -0.45}]}, "end_over_the_start_eV": {"r²SCAN": -0.04, "HSE06": -0.06, "DD-PBE0": -0.07, "HISS": -0.13, "HSE06, relaxed": -0.07}, "barrier_eV": {"r²SCAN": 1.93, "HSE06": 1.94, "DD-PBE0": 1.95, "HISS": 2.07, "HSE06, relaxed": 1.93}, "barrier's_range_across_methods": {"eV": 0.14, "percent_of_their_mean": 7}, "zero-point_change_eV": -0.02, "rates": {"100 °C": {"prefactor_THz": 91.0, "log10_of_the_rate_per_second": {"r²SCAN": -12.2, "HSE06": -12.3, "DD-PBE0": -12.4, "HISS": -14.0, "HSE06, relaxed": -12.1}, "range_in_decades": 2.0, "H's_rate_over_D's": 1.4}, "250 °C": {"prefactor_THz": 91.0, "log10_of_the_rate_per_second": {"r²SCAN": -4.7, "HSE06": -4.8, "DD-PBE0": -4.9, "HISS": -6.0, "HSE06, relaxed": -4.6}, "range_in_decades": 1.4, "H's_rate_over_D's": 1.3}, "400 °C": {"prefactor_THz": 92.0, "log10_of_the_rate_per_second": {"r²SCAN": -0.5, "HSE06": -0.6, "DD-PBE0": -0.7, "HISS": -1.6, "HSE06, relaxed": -0.5}, "range_in_decades": 1.1, "H's_rate_over_D's": 1.3}}}]}], "note_on_the_runs": "A run of rough relaxations has up to four, with the time of all and the steps of the longest.", "run_times": ["rough r²SCAN relaxations of a search, in our DFT code, 9 runs (180 atoms): 517 to 1,965 s each on 4 vCPUs (AMD EPYC, Intel Xeon).", "rough r²SCAN bands, with their saddles and descents, in our DFT code, 20 runs (180 atoms): 356 to 2,507 s each on 8 vCPUs (AMD EPYC, Intel Xeon).", "r²SCAN saddle search and single point, in our DFT code, 4 runs (180 atoms): 408 to 765 s each on 8 vCPUs (AMD EPYC, Intel Xeon).", "single points in HSE06, DD-PBE0, HISS, with the search for lower states, in our DFT code, 6 runs (180 atoms): 960 to 2,792 s each on 16 vCPUs (Intel Xeon).", "HSE06 saddle search and single point, in our DFT code, 3 runs (180 atoms): 1,127 to 1,837 s each on 16 vCPUs (Intel Xeon).", "r²SCAN relaxation and single point, in our DFT code, 3 runs (180 atoms): 173 to 377 s each on 8 vCPUs (AMD EPYC, Intel Xeon).", "HSE06 relaxation and single point, in our DFT code, 3 runs (180 atoms): 727 to 1,408 s each on 16 vCPUs (Intel Xeon).", "the whole cell's rough r²SCAN force constants, by finite differences, in our DFT code, 3 runs (180 atoms): 14,943 to 19,613 s each on 4 vCPUs (AMD EPYC).", "the whole cell's rough r²SCAN force constants, by finite differences, in our DFT code (180 atoms): 222 s on one H100."]}